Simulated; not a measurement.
{"series": "Diffusion of La as an interstitial, or on a site beside an interstitial Hf atom, at charge +3, along grain boundaries of HfO2 (monoclinic)", "what_changes": "the boundary", "about": "These values are gathered from the members' own records, and the series may have further members that aren't given here. A pair of members is compared in the methods that have both. The methods disagree on it if two put it in opposite orders, each by more than any stated margin, and it's otherwise too close to tell if one is within that margin. Signs are counted likewise. A percentage is null where the mean size is within the margin. Agreement between methods doesn't show that they're right.", "quantities": [{"quantity": "migration barrier in the easiest direction, in eV", "methods_and_checks": ["r²SCAN forms and saddles in the DFT code, from a learned potential's search, with the other methods as single points on those structures, scaled to their own lattices. They're at 0 K, with one defect in a small periodic cell. Each migration barrier counts from the lowest state in its own cell, so a boundary that binds the mover can have a higher one than the crystal and still carry more. A migration barrier leaves out the cost of forming the defect. A charged cell has no correction for its images. No antisites were sought. DD-PBE0 is a dielectric-dependent hybrid, whose share of exact exchange, 0.22, is one over r²SCAN's electronic permittivity of the host. This sort missed its lab check, of migration barriers in oxides. The mean error of r²SCAN was 2.69 eV for 6 measured activation energies, none in HfO₂ (75% of their size, with all of ours too low). Differences between movers in one oxide were off by 2.33 eV, or 166% of their measured size. A measured one can include the cost of forming the defect, which a migration barrier doesn't."], "members": [{"member": "(100) twin boundary", "r²SCAN": 2.77, "HSE06": 2.88, "DD-PBE0": 2.85, "PBEsol": 2.59}, {"member": "(110) twin boundary", "r²SCAN": 4.29, "HSE06": 4.32, "DD-PBE0": 4.29, "PBEsol": 4.07}, {"member": "(101) twin boundary", "note": "For La as an interstitial, or on a site beside an interstitial Hf atom, at the boundary: its highest hop along [-101] moves 7 atoms at once, by 8.0 Å in all, in a cell only 9.5 Å wide, so its barrier may depend on that width.", "r²SCAN": 2.65, "HSE06": 2.72, "DD-PBE0": 2.7, "PBEsol": 2.49}, {"member": "(011) twin boundary", "note": "For La as an interstitial, or on a site beside an interstitial Hf atom, at the boundary: the two grains differ in potential, which draws its charge to one side, and which a real boundary's space charge would partly screen.", "r²SCAN": 4.88, "HSE06": 4.98, "DD-PBE0": 4.94, "PBEsol": 4.59}], "agreement": {"margin": 0.05, "all methods": {"on_each_member's_sign": {"agree": 4, "disagree": 0}, "on_each_pair's_order": {"agree": 6, "disagree": 0}}, "HSE06 against r²SCAN": {"on_each_member's_sign": {"agree": 4, "disagree": 0}, "on_each_pair's_order": {"agree": 6, "disagree": 0}, "mean_difference": 0.0775, "mean_absolute_difference_as_percent_of_the_mean_size": 2.1, "mean_absolute_difference_in_changes_between_members_as_percent_of_their_mean_size": 3.3}, "DD-PBE0 against r²SCAN": {"on_each_member's_sign": {"agree": 4, "disagree": 0}, "on_each_pair's_order": {"agree": 6, "disagree": 0}, "mean_difference": 0.0475, "mean_absolute_difference_as_percent_of_the_mean_size": 1.3, "mean_absolute_difference_in_changes_between_members_as_percent_of_their_mean_size": 3.0}, "PBEsol against r²SCAN": {"on_each_member's_sign": {"agree": 4, "disagree": 0}, "on_each_pair's_order": {"agree": 6, "disagree": 0}, "mean_difference": -0.212, "mean_absolute_difference_as_percent_of_the_mean_size": 5.8, "mean_absolute_difference_in_changes_between_members_as_percent_of_their_mean_size": 5.2}}}, {"quantity": "migration barrier in the easiest direction less the perfect crystal's, in eV", "methods_and_checks": ["r²SCAN forms and saddles in the DFT code, from a learned potential's search, with the other methods as single points on those structures, scaled to their own lattices. They're at 0 K, with one defect in a small periodic cell. Each migration barrier counts from the lowest state in its own cell, so a boundary that binds the mover can have a higher one than the crystal and still carry more. A migration barrier leaves out the cost of forming the defect. A charged cell has no correction for its images. No antisites were sought. DD-PBE0 is a dielectric-dependent hybrid, whose share of exact exchange, 0.22, is one over r²SCAN's electronic permittivity of the host. This sort missed its lab check, of migration barriers in oxides. The mean error of r²SCAN was 2.69 eV for 6 measured activation energies, none in HfO₂ (75% of their size, with all of ours too low). Differences between movers in one oxide were off by 2.33 eV, or 166% of their measured size. A measured one can include the cost of forming the defect, which a migration barrier doesn't."], "members": [{"member": "(100) twin boundary", "r²SCAN": 0.23, "HSE06": 0.27, "DD-PBE0": 0.24, "PBEsol": 0.23}, {"member": "(110) twin boundary", "r²SCAN": 1.75, "HSE06": 1.71, "DD-PBE0": 1.68, "PBEsol": 1.71}, {"member": "(101) twin boundary", "note": "For La as an interstitial, or on a site beside an interstitial Hf atom, at the boundary: its highest hop along [-101] moves 7 atoms at once, by 8.0 Å in all, in a cell only 9.5 Å wide, so its barrier may depend on that width.", "r²SCAN": 0.11, "HSE06": 0.11, "DD-PBE0": 0.1, "PBEsol": 0.14}, {"member": "(011) twin boundary", "note": "For La as an interstitial, or on a site beside an interstitial Hf atom, at the boundary: the two grains differ in potential, which draws its charge to one side, and which a real boundary's space charge would partly screen.", "r²SCAN": 2.34, "HSE06": 2.37, "DD-PBE0": 2.34, "PBEsol": 2.23}], "agreement": {"margin": 0.05, "all methods": {"on_each_member's_sign": {"agree": 4, "disagree": 0}, "on_each_pair's_order": {"agree": 6, "disagree": 0}}, "HSE06 against r²SCAN": {"on_each_member's_sign": {"agree": 4, "disagree": 0}, "on_each_pair's_order": {"agree": 6, "disagree": 0}, "mean_difference": 0.0075, "mean_absolute_difference_as_percent_of_the_mean_size": 2.5, "mean_absolute_difference_in_changes_between_members_as_percent_of_their_mean_size": 3.3}, "DD-PBE0 against r²SCAN": {"on_each_member's_sign": {"agree": 4, "disagree": 0}, "on_each_pair's_order": {"agree": 6, "disagree": 0}, "mean_difference": -0.0175, "mean_absolute_difference_as_percent_of_the_mean_size": 2.0, "mean_absolute_difference_in_changes_between_members_as_percent_of_their_mean_size": 3.0}, "PBEsol against r²SCAN": {"on_each_member's_sign": {"agree": 4, "disagree": 0}, "on_each_pair's_order": {"agree": 6, "disagree": 0}, "mean_difference": -0.03, "mean_absolute_difference_as_percent_of_the_mean_size": 4.1, "mean_absolute_difference_in_changes_between_members_as_percent_of_their_mean_size": 5.6}}}]}